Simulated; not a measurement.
{"film": "amorphous In–Ga–Zn oxide (In:Ga:Zn = 2:1:1)", "defect": "one F in place of an O", "series": "F atoms in place of O in amorphous In–Ga–Zn oxide (In:Ga:Zn = 2:1:1), from site to site", "method": "Plane-wave PAW DFT in our DFT code, at the one k-point (¼, ¼, ¼) and at the film's own fixed lattice. r²SCAN found the structures, with the middle of a smooth cutoff at 330 eV in the searches and then at 540 eV. HSE06, DD-PBE0 and HISS are single points at those structures, at 510 eV. DD-PBE0 has 1/ε∞ = 0.267 of exact exchange, by the film's calculated ε∞, and HISS is a double range-separated hybrid. An even number of electrons was relaxed without spin, and then tested for a lower magnetic state in r²SCAN, but not in the hybrids. \"HSE06, relaxed\" is no single point, but has each structure converged again in HSE06. At each charge DFT relaxed starting structures about the site. Where a first round of those gave a form of the wanted sort, with an even number of electrons, a learned potential proposed more. The lowest form of that sort was taken, which needn't be the lowest in the cell. Where hops were searched, it then settled, step by step, into any lower minimum that it reaches with its charge kept, either over less than 0.2 eV or, if that minimum is no hop away, by a way no higher than its lowest hop. The film wasn't annealed about it. At +1 it's the ion F⁻ at the chosen O's site, or within 2.5 Å of it. At −1, r²SCAN searched for a form that traps two further electrons on metals, of which one lies within 4.2 Å of that site or of the ion. Where there is none, or the level (+1/−1) lies over the conduction edge, it's a shallow donor as far as this search shows, and any such trap is at most metastable. Its starts had the ion at or beside its site, so that form and level are for an ion that has had no time to diffuse away. Parting into a neutral vacancy and a distant ion is often lower, and is estimated apart, where both were calculated. That adds the vacancy's formation energy to that of the added ion that is its cell's lowest in r²SCAN, with no interaction or barrier. Charge 0 wasn't searched, since all three traps of one electron that we tested gave it to the band in a larger cell. A hop moves the defect by over 1.5 Å, or changes which anions are bonded to each other. It keeps its charge all the way, and in r²SCAN has a barrier back of at least 0.15 eV. Ways on which the charge leaves for a band weren't aimed at, and don't count. A move of under 2.5 Å counts only if the ion both loses a metal and gains one. Changing places with an O was hardly searched. A hop may only cross the void that it's in, and leaving that can take several times as much, so the lowest doesn't show how mobile it is. Its hops were aimed at places between the film's atoms. Most leave its own site vacant, though an O may move in. Those by way of a second vacancy, which may be far lower, weren't searched. A hop's barrier is r²SCAN's highest saddle over the start, with no zero-point energy or correction for images. Where it has several, those within 0.1 eV of that one were tested too, and some lower ones, as where its prefactor is large. Its rate adds the waiting time over any of them that lengthens the wait by a quarter or more in some method. An untested one may still be the slowest. A rate is along that one way, and counts no time in any minimum but the start. A hop's end may fall further. A single hop may be undone, so these aren't the activation energies of diffusion. Climbing-image nudged elastic bands (NEBs) ran towards the likeliest neighbouring minima. A saddle was sought at each hump, and any that converged was relaxed down both sides, until saddles, or NEBs with no hump, joined the two ends, or a few rounds had run. The lowest hops found are given, with each sort of end in turn. Rates are from harmonic transition-state theory with quantum modes and no thermal expansion, times Skodje and Truhlar's tunnelling factor for a parabolic barrier. A prefactor is one saddle's rate divided by exp(−barrier/kT), so it includes the zero-point energy, which the barrier leaves out. Every method's rate has r²SCAN's prefactor, in which any other mode within 15 cm⁻¹ of zero counts as 15. The modes are the whole cell's, at the lower cutoff. Structures and charges are r²SCAN's. A way that was still unjoined after a few rounds of NEBs was dropped, unless those put it under every joined hop, in which case more were run. In, Ga and Zn count as bonded to O, F or N within 2.65, 2.35 and 2.5 Å, and to Cl within 0.35 more. Two anions are bonded within 2.1 Å, or 2.3 with Cl. A metal's count of O leaves out an added O₂. Its bond to O is broken or made if it passes that length by 0.15 Å on both sides.", "film's_making": "The film is modelled by 8 cubic, periodic and stoichiometric cells of 171 atoms, with no surface and no hydrogen of their own. A learned potential cooled each from a melt, at 10 K/ps from 1,900 to 700 K, at no pressure. r²SCAN relaxed the cells to zero pressure, though a cube keeps a shear stress of about 1 GPa, and aged them: it put a vacancy (neutral, and +2) or a proton at each O, or a hydride beside each metal atom, relaxed, undid that and relaxed again, and kept any form that was over 0.04 eV lower with no O–O or metal–metal bond. A wider search can still find lower ones. A sputtered or ALD film isn't made so, and its structure may differ.", "known_errors": "At 14 sites of seven such defects in two compositions, r²SCAN's search was repeated with about twice the starts and paths. Two, of F and Cl in an O's place, found lower starts and hadn't ended. Of the others' 14 lowest barriers, eight stayed within 0.05 eV, and six fell, by 3 to 23%, so a lower hop is often missed. Converged again in cells four times as large, in r²SCAN at the lower cutoff, 13 barriers moved by 0.06 eV (root mean square; 4% of their mean), and one of them by about 20%. Another, which moves 26 atoms, didn't converge there. At the same structures, 94 r²SCAN barriers, none of them O₂'s, differed in VASP by 0.05 eV (root mean square; 4% of their mean), and the oxide ion's by 9%. Against the RPA at the same structures, 131 barriers of F, Cl, N₂ and the oxide ion differed by 8% in r²SCAN, 4% in HSE06, 5% in DD-PBE0 and 14% in HISS (root mean squares, over their mean of 1.3 eV). These defects' prefactors weren't tested, and nor was the harmonic approximation.", "lab_check": "We know of no measured barrier or rate that is surely this defect's, so these values are unchecked.", "cell": {"atoms": "In36 Ga18 Zn18 O99", "side_Å": 13.07, "film's_density_g/cm³": 6.1}, "site": "cell 1, site 106 (In4), an O that was chosen at random, apart from its cell's others", "charges": [{"charge": "+1", "start": {"it_is": "a fluoride ion", "its_anions": [{"atom": "F", "its_metals_(and_how_many_O_each_has)": "In at 2.22 Å (5 O), In at 2.29 Å (5 O), In at 2.35 Å (5 O)", "Bader_charge_e": -0.81}]}, "search": "18 relaxations at neighbouring places, 7 NEBs and 8 saddles, some of which may be the same", "hops": [{"hop": "F changes places with an O", "its_move_Å": 3.22, "its_metals": {"kept": "In", "lost": "In2", "gained": "InGa"}, "from_its_site_at_the_start_and_the_end_Å": [0.3, 3.1], "an_O_ends_within_1_Å_of_where_it_was": true, "saddles_on_the_way": 2, "film's_change": {"furthest_move": "F by 3.22 Å", "move_over_0.5_Å": "1 F, 2 O and 1 In", "bonds_broken": "2 In–O and 1 Ga–O", "bonds_made": "3 In–O"}, "saddle": {"its_unstable_mode_moves_most": "F", "its_anions": [{"atom": "F", "its_metals_(and_how_many_O_each_has)": "In at 2.09 Å (4 O), In at 2.40 Å (6 O)", "Bader_charge_e": -0.81}], "atoms_within_3.5_Å_of_the_moving_F_xyz": "F 0.00 0.00 0.00; In -1.56 1.35 -0.33; Ga 1.66 1.57 -0.63; In -1.05 -2.08 0.57; O 2.41 0.05 0.05; O -2.19 -0.62 -0.80; Ga 1.78 -1.61 -0.64; O 0.24 2.51 0.15; O 1.01 -2.20 1.04; O 0.02 -2.28 -1.39; O 0.43 0.75 2.89; In 1.62 -0.93 2.53", "imaginary_wavenumber_cm⁻¹": 157}, "end": {"it_is": "a fluoride ion", "its_anions": [{"atom": "F", "its_metals_(and_how_many_O_each_has)": "Ga at 2.01 Å (5 O), In at 2.32 Å (5 O), In at 2.53 Å (4 O)", "Bader_charge_e": -0.8}]}, "end_over_the_start_eV": {"r²SCAN": -0.35, "HSE06": -0.34, "DD-PBE0": -0.34, "HISS": -0.35, "HSE06, relaxed": -0.36}, "barrier_eV": {"r²SCAN": 1.49, "HSE06": 1.67, "DD-PBE0": 1.69, "HISS": 1.87, "HSE06, relaxed": 1.67}, "barrier's_range_across_methods": {"eV": 0.39, "percent_of_their_mean": 23}, "zero-point_change_eV": -0.02, "rates": {"100 °C": {"prefactor_THz": 7.0, "log10_of_the_rate_per_second": {"r²SCAN": -7.2, "HSE06": -9.8, "DD-PBE0": -10.0, "HISS": -12.5, "HSE06, relaxed": -9.8}, "range_in_decades": 5.2}, "250 °C": {"prefactor_THz": 6.3, "log10_of_the_rate_per_second": {"r²SCAN": -1.5, "HSE06": -3.3, "DD-PBE0": -3.5, "HISS": -5.2, "HSE06, relaxed": -3.3}, "range_in_decades": 3.7}, "400 °C": {"prefactor_THz": 6.1, "log10_of_the_rate_per_second": {"r²SCAN": 1.7, "HSE06": 0.2, "DD-PBE0": 0.1, "HISS": -1.2, "HSE06, relaxed": 0.3}, "range_in_decades": 2.9}}}], "barriers_of_the_other_hops_that_were_found,_in_r²SCAN_at_the_lower_cutoff_eV": [2.68, 2.71, 3.05, 3.15], "notes": ["r²SCAN's search also met a minimum 0.35 eV under the start, with the defect 3.2 Å away and 4 of the atoms moved by over 0.5 Å."]}], "note_on_the_runs": "A run of rough relaxations has up to four, with the time of all and the steps of the longest.", "run_times": ["rough r²SCAN relaxations of a search, in our DFT code, 5 runs (171 atoms): 517 to 1,250 s each on 4 vCPUs (AMD EPYC, Intel Xeon).", "rough r²SCAN bands, with their saddles and descents, in our DFT code, 7 runs (171 atoms): 959 to 7,285 s each on 4 vCPUs (AMD EPYC, Intel Xeon).", "r²SCAN saddle search and single point, in our DFT code (171 atoms): 409 s on 8 vCPUs (AMD EPYC 9755).", "single points in HSE06, DD-PBE0, HISS, with the search for lower states, in our DFT code, 2 runs (171 atoms): 42 to 52 s each on one H100.", "HSE06 saddle search and single point, in our DFT code (171 atoms): 29 s on one H100.", "r²SCAN relaxation and single point, in our DFT code (171 atoms): 228 s on 8 vCPUs (AMD EPYC 9755).", "HSE06 relaxation and single point, in our DFT code (171 atoms): 28 s on one H100.", "the whole cell's rough r²SCAN force constants, by finite differences, in our DFT code, 2 runs (171 atoms): 220 to 222 s each on one H100."]}